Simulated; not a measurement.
{"series": "Paramagnetic defects on a site of O in β-Ga₂O₃, at the charge +1", "what_changes": "what is there (a small v is a vacancy)", "about": "These values are gathered from the members' own records, and the series may have further members that aren't given here. A pair of members is compared in the methods that have both. The methods disagree on it if two put it in opposite orders, each by more than any stated margin, and it's otherwise too close to tell if one is within that margin. Signs are counted likewise. A percentage is null where the mean size is within the margin. Agreement between methods doesn't show that they're right.", "quantities": [{"quantity": "the principal hyperfine coupling of ⁶⁹Ga, for the shell and along the axis where it's largest in HSE06, in MHz", "methods_and_checks": ["These are calculated by DFT in VASP, in HSE06, a dielectric-dependent PBE0, r²SCAN and PBEsol, all at HSE06's static structure, with no spin–orbit coupling. Even in the hybrids, a small isotropic part can be off by tens of per cent or more for that reason, as each record's tests on radicals show. Each cell has one k-point. For the same spin density a coupling goes as 1/S. Against measured couplings, HSE06's median error in size was 7% for nuclei other than transition-metal guests' own, which passed our check, and 39% for those, which missed it: d³ and d⁵ ions were too small, and the d⁷ and d⁸ ions of Co, Ni and Cu too large."], "members": [{"member": "C_O, S = 1/2", "note": "on site 3 of O's 3 kinds (3 Ga at a mean 1.87 Å in the crystal); never the lowest charge", "HSE06": 279.0, "DD-PBE0": 280.0, "r²SCAN": 253.0, "PBEsol": 318.0}, {"member": "S_O, S = 1/2", "note": "on site 1 of O's 3 kinds (3 Ga at a mean 1.91 Å in the crystal); never the lowest charge", "HSE06": -44.7, "DD-PBE0": -45.0, "r²SCAN": -49.2, "PBEsol": -36.3}, {"member": "Se_O, S = 1/2", "note": "on site 1 of O's 3 kinds (3 Ga at a mean 1.91 Å in the crystal); never the lowest charge", "HSE06": 55.0, "DD-PBE0": 55.4, "r²SCAN": 45.3, "PBEsol": 73.0}, {"member": "Te_O, S = 1/2", "note": "on site 1 of O's 3 kinds (3 Ga at a mean 1.91 Å in the crystal); never the lowest charge", "HSE06": 31.5, "DD-PBE0": 32.5, "r²SCAN": 29.6, "PBEsol": 44.9}, {"member": "v_O, S = 1/2", "note": "on site 1 of O's 3 kinds (3 Ga at a mean 1.91 Å in the crystal); never the lowest charge", "HSE06": 2268.0, "DD-PBE0": 2283.0, "r²SCAN": 2266.0, "PBEsol": 1917.0}], "agreement": {"margin": 1.0, "all methods": {"on_each_member's_sign": {"agree": 5, "disagree": 0}, "on_each_pair's_order": {"agree": 10, "disagree": 0}}, "DD-PBE0 against HSE06": {"on_each_member's_sign": {"agree": 5, "disagree": 0}, "on_each_pair's_order": {"agree": 10, "disagree": 0}, "mean_difference": 3.42, "mean_absolute_difference_as_percent_of_the_mean_size": 0.7, "mean_absolute_difference_in_changes_between_members_as_percent_of_their_mean_size": 0.6}, "r²SCAN against HSE06": {"on_each_member's_sign": {"agree": 5, "disagree": 0}, "on_each_pair's_order": {"agree": 10, "disagree": 0}, "mean_difference": -8.82, "mean_absolute_difference_as_percent_of_the_mean_size": 1.6, "mean_absolute_difference_in_changes_between_members_as_percent_of_their_mean_size": 1.1}, "PBEsol against HSE06": {"on_each_member's_sign": {"agree": 5, "disagree": 0}, "on_each_pair's_order": {"agree": 10, "disagree": 0}, "mean_difference": -54.4, "mean_absolute_difference_as_percent_of_the_mean_size": 16.0, "mean_absolute_difference_in_changes_between_members_as_percent_of_their_mean_size": 16.2}}}, {"quantity": "the principal hyperfine coupling of ¹⁷O, for the shell and along the axis where it's largest in HSE06, in MHz", "methods_and_checks": ["These are calculated by DFT in VASP, in HSE06, a dielectric-dependent PBE0, r²SCAN and PBEsol, all at HSE06's static structure, with no spin–orbit coupling. Even in the hybrids, a small isotropic part can be off by tens of per cent or more for that reason, as each record's tests on radicals show. Each cell has one k-point. For the same spin density a coupling goes as 1/S. Against measured couplings, HSE06's median error in size was 7% for nuclei other than transition-metal guests' own, which passed our check, and 39% for those, which missed it: d³ and d⁵ ions were too small, and the d⁷ and d⁸ ions of Co, Ni and Cu too large."], "members": [{"member": "C_O, S = 1/2", "note": "on site 3 of O's 3 kinds (3 Ga at a mean 1.87 Å in the crystal); never the lowest charge", "HSE06": -29.8, "DD-PBE0": -29.9, "r²SCAN": -37.2, "PBEsol": -25.4}, {"member": "S_O, S = 1/2", "note": "on site 1 of O's 3 kinds (3 Ga at a mean 1.91 Å in the crystal); never the lowest charge", "HSE06": -161.0, "DD-PBE0": -162.0, "r²SCAN": -165.0, "PBEsol": -131.0}, {"member": "Se_O, S = 1/2", "note": "on site 1 of O's 3 kinds (3 Ga at a mean 1.91 Å in the crystal); never the lowest charge", "HSE06": -150.0, "DD-PBE0": -151.0, "r²SCAN": -156.0, "PBEsol": -128.0}, {"member": "Te_O, S = 1/2", "note": "on site 1 of O's 3 kinds (3 Ga at a mean 1.91 Å in the crystal); never the lowest charge", "HSE06": -83.0, "DD-PBE0": -83.3, "r²SCAN": -87.6, "PBEsol": -76.3}, {"member": "v_O, S = 1/2", "note": "on site 1 of O's 3 kinds (3 Ga at a mean 1.91 Å in the crystal); never the lowest charge", "HSE06": -66.0, "DD-PBE0": -66.4, "r²SCAN": -67.2, "PBEsol": -59.5}], "agreement": {"margin": 1.0, "all methods": {"on_each_member's_sign": {"agree": 5, "disagree": 0}, "on_each_pair's_order": {"agree": 10, "disagree": 0}}, "DD-PBE0 against HSE06": {"on_each_member's_sign": {"agree": 5, "disagree": 0}, "on_each_pair's_order": {"agree": 10, "disagree": 0}, "mean_difference": -0.56, "mean_absolute_difference_as_percent_of_the_mean_size": 0.6, "mean_absolute_difference_in_changes_between_members_as_percent_of_their_mean_size": 0.7}, "r²SCAN against HSE06": {"on_each_member's_sign": {"agree": 5, "disagree": 0}, "on_each_pair's_order": {"agree": 10, "disagree": 0}, "mean_difference": -4.64, "mean_absolute_difference_as_percent_of_the_mean_size": 4.7, "mean_absolute_difference_in_changes_between_members_as_percent_of_their_mean_size": 4.2}, "PBEsol against HSE06": {"on_each_member's_sign": {"agree": 5, "disagree": 0}, "on_each_pair's_order": {"agree": 10, "disagree": 0}, "mean_difference": 13.9, "mean_absolute_difference_as_percent_of_the_mean_size": 14.2, "mean_absolute_difference_in_changes_between_members_as_percent_of_their_mean_size": 19.3}}}]}